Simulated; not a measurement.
{"material": "Fm-3m LaBi(100) on P-4m2 InGaP₂(112) [zincblende (110)]", "family": "metals on semiconductors and insulators", "design": {"substrate": "InGaP2", "film": "LaBi", "fit": 1}, "method": "One abrupt interface between two stoichiometric slabs in vacuum, at 0 K, with the film strained to the substrate. Indices are on the axes of each space group's standard setting. Each crystal was relaxed beforehand in r²SCAN+rVV10 in VASP. The learned potential PET-MAD ranked its faces and endings, and with D3 chose the arrangement, and but for magnetic metals and some other magnets set the film's thinning and inner displacements and each slab's far face, which DFT holds as they are. r²SCAN+rVV10 in our DFT code (PAW, 480 eV, dipole correction) relaxed up to 6 Å on each side of the interface, and the same atoms of each slab alone, for up to three pairs of endings. The values are those of the pair with the highest work of separation less the cost of its two cuts, which is the potential's less what the bare slabs gain in DFT. Band edges are those of the unstrained bulk crystals in HSE06, plus any spin–orbit shift from r²SCAN in VASP, lined up by the atoms' potentials in each slab's middle, and followed to the interface along any field there.", "check_against_measurements": {"summary": "The barriers were compared with published measurements on 249 pairs, whatever face was measured and with a pair's two barriers related by its measured gap, and were 0.45 eV off for electrons and 0.53 for holes (root mean square), with the largest misses on wide gaps. Their differences between two substrates under one metal beat predicting none, though for electrons only narrowly without the gaps of over 5 eV, but those between two metals on one substrate didn't: they were 0.44 eV off against 0.38, though 70% of those measured at 0.2 eV or more had the right sign. The works were compared with those of 62 pairs, mostly from liquid drops on ceramics or glass and then raised by 28% (the median by which the solid metals' calculated surface energies exceed their liquids' measured surface tensions), and were 0.76 J/m² too high on average, most of all on nitrides, SiC and diamond, and their differences were worse than predicting none (1.04 against 0.54 J/m²). The dipole is unchecked. Where two metals' barriers were calculated to differ by 0.65 eV or more, the measured difference was typically a third of that, so a ranking of metals is the calculation's, and may not hold in real contacts. The 25 electron barriers that were calculated at 0.6 eV or less, with 1.5 eV or more for holes, were 0.5 eV too low on average. About a fifth of the library was added after this comparison: most of its magnets, ordered alloys and semimetals, every crystal of over 24 atoms, and those with Pr, Nd or a noble gas. Eleven electron barriers with those metals, seven of them Cr's, were then 0.77 eV off, or 0.43 without Cr on BN, which was 2.2 eV too low. Three more were stopped unfinished.", "properties": {"electron barrier": {"bar": "missed, with an error in a change of substrate of 0.63 eV, against a bar of 0.40 and 1.31 for predicting no change", "least_change_taken_as_resolved": "0.65 eV"}, "hole barrier": {"bar": "missed, with an error in a change of substrate of 0.80 eV, against a bar of 0.40 and 1.71 for predicting no change", "least_change_taken_as_resolved": "0.8 eV"}}, "failed": {"a barrier's change between two metals on one substrate": "an error of 0.44 eV, against a bar of 0.40 and 0.38 for predicting no change", "work of separation": "an error in a change of 1.04 J/m², against a bar of 0.45 and 0.54 for predicting no change"}}, "known_limit": "Against measurements of liquid metals on crystals with a gap, this method's works of separation did worse than predicting no change. They are those of ideal, clean faces, and can be many times the measured ones, above all on diamond, SiC and nitrides.", "warnings": ["InGaP₂ is a small ordered cell, which stands for a crystal whose mixed atoms are usually disordered. Its gap and band edges may differ from a random one's by a few tenths of an eV.", "Nothing tests how far the two crystals would react in time, or whether this interface could be grown. Other faces, endings or oxygen contents can give very different values."], "caution": "Some of these results are doubtful; see the notes after them.", "substrate": {"formula": "InGaP2", "space_group": "P-4m2", "lattice_lengths_A": [3.985, 3.985, 5.709], "face": "(112)", "cells_in_the_ending": 1, "outer_planes_before_relaxing": "InGaP₂, InGaP₂ at 2.1 Å", "on_the_relaxed_bare_face": "each element's outermost atom lies at a depth of 0.0 Å for P, 0.7 Å for In and 0.8 Å for Ga", "hse06_gap_eV": 1.78, "r2scan_rvv10_gap_without_spin_orbit_coupling_eV": 1.39, "spin_orbit_coupling_included": true, "bare_ionisation_energy_eV": 5.57, "bare_electron_affinity_eV": 3.79}, "film": {"formula": "LaBi", "space_group": "Fm-3m", "lattice_lengths_A": [6.63, 6.63, 6.63], "face": "(100)", "cells_in_the_ending": 1, "outer_planes_before_relaxing": "LaBi, LaBi at 3.3 Å", "on_the_relaxed_bare_face": "each element's outermost atom lies at a depth of 0.0 Å for Bi and 0.2 Å for La", "note": "The lattice lengths are the unstrained crystal's, and the bare levels the strained film's.", "bare_work_function_eV": 3.78}, "fit": "6 cells of LaBi(100) on 3 of InGaP₂(112), with [011] along [20-1], in 135.6 Å² and 180 atoms; the film is strained by +4.6% and −1.7% in the plane and −0.1% along its normal", "values": {"electron_barrier_eV": 0.76, "hole_barrier_eV": 1.02, "work_of_separation_J_per_m2": 0.75, "shortest_distance_across_A": 2.64, "interface_dipole_eV": -0.77}, "standard_errors": {"electron_barrier_eV": 0.11, "hole_barrier_eV": 0.11, "interface_dipole_eV": 0.11}, "definitions": {"electron_barrier_eV": "The substrate's conduction edge less the Fermi level.", "hole_barrier_eV": "The Fermi level less the substrate's valence edge.", "work_of_separation_J_per_m2": "The energy to part the interface into two relaxed slabs, with the film still strained.", "shortest_distance_across_A": "The shortest distance between an atom of the substrate and one of the film.", "interface_dipole_eV": "How far joining raises the film's levels against the substrate's, from where a common vacuum level puts them.", "standard_errors": "Rough allowances for tied endings, a field in a slab, charge in r²SCAN's bands or a semimetal's gap on the k-mesh. They aren't statistical, and leave out the method's own error."}, "search": ["the learned potential PET-MAD, with D3's dispersion, relaxed 32 placings, and has a work of separation of 0.86 J/m² for this one", "InGaP₂ ends, before relaxing and in one cell of its face, in InGaP₂, InGaP₂ at 2.1 Å", "LaBi ends, before relaxing and in one cell of its face, in LaBi, LaBi at 3.3 Å", "InGaP₂'s indices are on its ordered cell's axes, and its (112) is the (110) face of its parent zincblende"], "other_endings": [], "bonding": "shortest distance across 2.64 Å (Bi–P, the film's atom first); contacts within 1.17 times their covalent radii and 0.7 Å of both atoms' shortest: Bi–P 0.7 per nm² at 2.64 Å, Bi–Ga 1.5 per nm² at 2.88–2.90 Å, La–P 5.9 per nm² at 2.89–3.50 Å, Bi–In 1.5 per nm² at 2.98–3.31 Å, La–In 2.2 per nm² at 3.13–3.49 Å, La–Ga 0.7 per nm² at 3.30 Å", "structure": {"cell_A": [[5.635, 8.022, 0.0], [-11.27, 8.022, 0.0], [0.0, 0.0, 46.08]], "symbols": "P In Ga P P In Ga P P In Ga P P In Ga P P In Ga P P In Ga P P In Ga P P In Ga P P In Ga P P In Ga P P In Ga P P In Ga P P In Ga P P In Ga P P In Ga P P In Ga P P In Ga P P In Ga P P In Ga P P In Ga P P In Ga P P In Ga P P In Ga P P In Ga P P In Ga P P In Ga P P In Ga P P In Ga P P In Ga P P In Ga P P In Ga P P In Ga P P In Ga P La Bi La Bi La Bi La Bi La Bi La Bi La Bi La Bi La Bi La Bi La Bi La Bi La Bi La Bi La Bi La Bi La Bi La Bi La Bi La Bi La Bi La Bi La Bi La Bi", "substrate_atoms": 132, "positions_from_the_learned_potential_A": [[-1.46, 9.68, 6.64], [-6.01, 11.84, 7.31], [5.23, 7.75, 7.37], [-7.32, 5.89, 6.8], [-9.87, 7.71, 8.86], [-2.82, 9.8, 8.82], [-2.83, 13.81, 8.89], [-4.22, 11.9, 9.04], [-7.05, 5.73, 10.84], [-5.65, 15.86, 10.97], [-5.65, 11.82, 10.96], [-1.45, 9.91, 10.99], [-4.23, 11.76, 12.86], [-2.82, 13.86, 12.94], [-2.82, 9.84, 12.94], [-9.86, 7.92, 13.03], [-1.41, 9.78, 14.86], [-5.64, 11.88, 14.95], [-5.64, 15.89, 14.95], [-7.04, 5.95, 15.03], [-9.86, 7.8, 16.87], [-2.82, 9.9, 16.95], [-2.82, 13.91, 16.95], [-4.23, 11.99, 17.04], [-7.04, 5.83, 18.87], [-5.64, 15.94, 18.96], [-5.64, 11.93, 18.96], [-1.41, 10.01, 19.04], [-4.23, 11.87, 20.88], [-2.82, 13.96, 20.96], [-2.82, 9.95, 20.96], [-4.23, 8.03, 21.05], [-1.42, 9.91, 22.9], [-5.62, 11.96, 22.96], [-5.63, 16.03, 22.95], [-6.99, 6.0, 23.01], [-9.83, 7.93, 24.86], [-2.84, 9.93, 24.98], [-8.45, 6.01, 24.84], [-4.19, 12.11, 25.05], [-7.29, 5.96, 26.85], [-5.46, 7.75, 26.96], [-5.69, 12.37, 26.87], [-1.65, 9.92, 27.22], [-7.09, 9.68, 6.64], [-0.38, 3.82, 7.31], [-0.4, 7.75, 7.37], [3.95, 5.89, 6.8], [1.4, 7.71, 8.86], [-8.45, 9.8, 8.82], [2.81, 5.79, 8.89], [1.41, 3.87, 9.04], [-7.05, 13.75, 10.84], [-0.02, 7.84, 10.97], [-0.02, 3.8, 10.96], [-7.09, 9.91, 10.99], [1.41, 3.74, 12.86], [2.82, 5.83, 12.94], [-8.45, 9.84, 12.94], [1.41, 7.92, 13.03], [-7.04, 9.78, 14.86], [-0.0, 3.85, 14.95], [0.0, 7.86, 14.95], [-7.04, 13.97, 15.03], [1.41, 7.8, 16.87], [-8.45, 9.9, 16.95], [2.82, 5.89, 16.95], [1.41, 3.97, 17.04], [-7.04, 13.85, 18.87], [-0.0, 7.92, 18.96], [-0.0, 3.91, 18.96], [-7.04, 10.01, 19.04], [1.41, 3.85, 20.88], [2.82, 5.94, 20.96], [-8.45, 9.95, 20.96], [-9.86, 8.03, 21.05], [-7.06, 9.88, 22.92], [0.02, 3.92, 22.97], [-0.07, 7.98, 22.89], [-6.99, 14.07, 22.99], [1.44, 7.93, 24.71], [-8.33, 9.99, 25.12], [2.75, 5.96, 24.77], [1.45, 4.02, 25.06], [3.85, 5.89, 26.77], [-5.72, 15.73, 26.84], [-0.04, 4.12, 26.9], [-6.61, 10.13, 27.15], [-1.46, 1.66, 6.64], [-0.38, 11.84, 7.31], [-6.04, 7.75, 7.37], [-1.68, 5.89, 6.8], [-4.23, 7.71, 8.86], [2.82, 9.8, 8.82], [-2.83, 5.79, 8.89], [-4.22, 3.87, 9.04], [-1.42, 5.73, 10.84], [-5.65, 7.84, 10.97], [-0.02, 11.82, 10.96], [-1.45, 1.89, 10.99], [-4.23, 3.74, 12.86], [-2.82, 5.83, 12.94], [2.82, 9.84, 12.94], [-4.23, 7.92, 13.03], [-1.41, 1.76, 14.86], [0.0, 11.88, 14.95], [-5.64, 7.86, 14.95], [-1.41, 5.95, 15.03], [-4.23, 7.8, 16.87], [2.82, 9.9, 16.95], [-2.82, 5.89, 16.95], [-4.23, 3.97, 17.04], [-1.41, 5.83, 18.87], [-5.64, 7.92, 18.96], [-0.0, 11.93, 18.96], [-1.41, 1.99, 19.04], [-4.23, 3.85, 20.88], [-2.82, 5.94, 20.96], [2.82, 9.95, 20.96], [1.41, 8.03, 21.05], [-1.44, 1.87, 22.9], [0.09, 11.94, 23.06], [-5.66, 7.96, 22.93], [-1.41, 6.0, 23.07], [-4.23, 7.85, 24.8], [-2.75, 1.96, 25.06], [-2.81, 5.98, 25.02], [-4.24, 4.02, 25.35], [-1.53, 5.96, 27.0], [0.12, 7.99, 26.78], [-0.45, 11.98, 26.99], [-1.23, 2.09, 27.12], [2.56, 8.56, 39.29], [-3.55, 3.88, 39.44], [-0.73, 7.88, 36.16], [2.56, 8.55, 36.09], [2.53, 8.56, 32.75], [-0.78, 7.88, 32.89], [-0.89, 7.87, 29.68], [2.29, 8.47, 29.47], [-4.96, 13.91, 39.29], [0.21, 1.21, 39.44], [3.03, 5.21, 36.16], [-4.96, 13.9, 36.09], [-4.96, 13.89, 32.8], [3.06, 5.23, 32.86], [3.16, 5.29, 29.57], [-4.81, 13.85, 29.33], [-1.2, 11.23, 39.29], [-7.3, 6.55, 39.44], [-4.48, 10.56, 36.16], [-1.2, 11.23, 36.09], [-1.22, 11.22, 32.89], [-4.46, 10.57, 32.67], [-4.27, 10.5, 29.31], [-0.54, 11.37, 29.81], [-0.26, 4.55, 39.29], [-0.73, 7.89, 39.44], [-3.54, 3.87, 36.16], [-0.26, 4.54, 36.09], [-0.27, 4.53, 32.86], [-3.54, 3.89, 32.63], [-3.05, 3.94, 28.9], [0.09, 4.58, 29.72], [-7.78, 9.89, 39.29], [3.03, 5.22, 39.44], [0.21, 1.2, 36.16], [-7.77, 9.89, 36.09], [-7.71, 9.92, 32.85], [0.23, 1.19, 32.84], [0.1, 1.33, 29.65], [-7.8, 9.89, 29.52], [-4.02, 7.22, 39.29], [-4.49, 10.56, 39.44], [-7.3, 6.55, 36.16], [-4.02, 7.22, 36.09], [-4.05, 7.2, 32.82], [-7.34, 6.57, 32.9], [-7.25, 6.46, 29.66], [-4.1, 7.22, 29.53]], "relaxed_positions_A": [[-1.46, 9.68, 6.64], [-6.01, 11.84, 7.31], [5.23, 7.75, 7.37], [-7.32, 5.89, 6.8], [-9.87, 7.71, 8.86], [-2.82, 9.8, 8.82], [-2.83, 13.81, 8.89], [-4.22, 11.9, 9.04], [-7.05, 5.73, 10.84], [-5.65, 15.86, 10.97], [-5.65, 11.82, 10.96], [-1.45, 9.91, 10.99], [-4.23, 11.76, 12.86], [-2.82, 13.86, 12.94], [-2.82, 9.84, 12.94], [-9.86, 7.92, 13.03], [-1.41, 9.78, 14.86], [-5.64, 11.88, 14.95], [-5.64, 15.89, 14.95], [-7.04, 5.95, 15.03], [-9.86, 7.8, 16.87], [-2.82, 9.9, 16.95], [-2.82, 13.91, 16.95], [-4.23, 11.99, 17.04], [-7.04, 5.83, 18.87], [-5.64, 15.94, 18.96], [-5.64, 11.93, 18.96], [-1.41, 10.01, 19.04], [-4.23, 11.87, 20.88], [-2.82, 13.96, 20.96], [-2.82, 9.95, 20.96], [-4.23, 8.03, 21.05], [-1.41, 9.88, 22.87], [-5.62, 11.95, 22.98], [-5.64, 16.03, 22.96], [-7.02, 6.01, 23.01], [-9.88, 7.93, 24.89], [-2.86, 9.89, 24.93], [-8.47, 6.03, 24.87], [-4.16, 12.09, 25.04], [-7.3, 5.97, 26.89], [-5.44, 7.75, 26.97], [-5.6, 12.33, 26.92], [-1.69, 9.93, 27.15], [-7.09, 9.68, 6.64], [-0.38, 3.82, 7.31], [-0.4, 7.75, 7.37], [3.95, 5.89, 6.8], [1.4, 7.71, 8.86], [-8.45, 9.8, 8.82], [2.81, 5.79, 8.89], [1.41, 3.87, 9.04], [-7.05, 13.75, 10.84], [-0.02, 7.84, 10.97], [-0.02, 3.8, 10.96], [-7.09, 9.91, 10.99], [1.41, 3.74, 12.86], [2.82, 5.83, 12.94], [-8.45, 9.84, 12.94], [1.41, 7.92, 13.03], [-7.04, 9.78, 14.86], [0.0, 3.85, 14.95], [0.0, 7.86, 14.95], [-7.04, 13.97, 15.03], [1.41, 7.8, 16.87], [-8.45, 9.9, 16.95], [2.82, 5.89, 16.95], [1.41, 3.97, 17.04], [-7.04, 13.85, 18.87], [0.0, 7.92, 18.96], [0.0, 3.91, 18.96], [-7.04, 10.01, 19.04], [1.41, 3.85, 20.88], [2.82, 5.94, 20.96], [-8.45, 9.95, 20.96], [-9.86, 8.03, 21.05], [-7.07, 9.88, 22.93], [0.03, 3.9, 23.0], [-0.05, 7.95, 22.91], [-7.0, 14.07, 23.01], [1.46, 7.9, 24.74], [-8.35, 9.96, 25.15], [2.81, 5.94, 24.85], [1.46, 4.02, 25.09], [3.96, 5.88, 26.83], [-5.65, 15.81, 26.99], [-0.1, 4.13, 26.88], [-6.61, 10.09, 27.15], [-1.46, 1.66, 6.64], [-0.38, 11.84, 7.31], [-6.04, 7.75, 7.37], [-1.68, 5.89, 6.8], [-4.23, 7.71, 8.86], [2.82, 9.8, 8.82], [-2.83, 5.79, 8.89], [-4.22, 3.87, 9.04], [-1.42, 5.73, 10.84], [-5.65, 7.84, 10.97], [-0.02, 11.82, 10.96], [-1.45, 1.89, 10.99], [-4.23, 3.74, 12.86], [-2.82, 5.83, 12.94], [2.82, 9.84, 12.94], [-4.23, 7.92, 13.03], [-1.41, 1.76, 14.86], [0.0, 11.88, 14.95], [-5.64, 7.86, 14.95], [-1.41, 5.95, 15.03], [-4.23, 7.8, 16.87], [2.82, 9.9, 16.95], [-2.82, 5.89, 16.95], [-4.23, 3.97, 17.04], [-1.41, 5.83, 18.87], [-5.64, 7.92, 18.96], [0.0, 11.93, 18.96], [-1.41, 1.99, 19.04], [-4.23, 3.85, 20.88], [-2.82, 5.94, 20.96], [2.82, 9.95, 20.96], [1.41, 8.03, 21.05], [-1.45, 1.87, 22.92], [0.06, 11.94, 23.05], [-5.69, 7.95, 22.92], [-1.41, 5.99, 23.08], [-4.27, 7.82, 24.78], [-2.74, 1.96, 25.13], [-2.85, 5.95, 25.01], [-4.28, 4.0, 25.29], [-1.63, 5.92, 27.04], [-0.14, 7.96, 26.59], [-0.47, 11.97, 26.98], [-1.36, 2.19, 27.25], [2.67, 8.65, 39.36], [-3.43, 3.98, 39.51], [-0.61, 7.98, 36.23], [2.67, 8.65, 36.16], [2.65, 8.67, 32.87], [-0.66, 7.98, 32.95], [-0.79, 8.0, 29.73], [2.35, 8.57, 29.6], [-4.84, 14.0, 39.36], [0.32, 1.3, 39.51], [3.14, 5.31, 36.23], [-4.84, 14.0, 36.16], [-4.85, 13.98, 32.87], [3.16, 5.3, 32.94], [3.13, 5.4, 29.62], [-4.82, 13.91, 29.58], [-1.09, 11.33, 39.36], [-7.19, 6.65, 39.51], [-4.37, 10.65, 36.23], [-1.09, 11.32, 36.16], [-1.06, 11.34, 32.93], [-4.35, 10.65, 32.82], [-4.19, 10.66, 29.4], [-0.7, 11.48, 29.82], [-0.15, 4.64, 39.36], [-0.62, 7.99, 39.51], [-3.43, 3.97, 36.23], [-0.15, 4.64, 36.16], [-0.17, 4.61, 32.92], [-3.39, 3.98, 32.82], [-3.13, 3.97, 29.21], [0.06, 4.66, 29.73], [-7.66, 9.99, 39.36], [3.14, 5.31, 39.51], [0.33, 1.3, 36.23], [-7.66, 9.99, 36.16], [-7.62, 10.0, 32.9], [0.33, 1.28, 32.95], [0.15, 1.31, 29.71], [-7.78, 10.01, 29.51], [-3.9, 7.32, 39.36], [-4.37, 10.66, 39.51], [-7.19, 6.64, 36.23], [-3.9, 7.31, 36.16], [-3.93, 7.3, 32.89], [-7.22, 6.67, 32.98], [-7.25, 6.59, 29.71], [-4.05, 7.32, 29.57]], "largest_force_eV_per_A": 0.06}, "notes_on_the_results": {"warnings": ["LaBi has few states at its Fermi level, which its faces, strain or doping can therefore move, and it's calculated without spin–orbit coupling. On this k-mesh its slab shows a gap of 0.21 eV, within which that level is unsure, and the standard errors allow half of it."]}, "run_times": ["structure search with the learned potential PET-MAD and D3 (180 atoms): 312 s on 16 vCPUs (Intel Xeon).", "r²SCAN+rVV10 potentials and edges of a bulk crystal in our DFT code (4 atoms): 5 s on 16 vCPUs (AMD EPYC).", "HSE06 band edges of a bulk crystal in our DFT code (4 atoms): 8 s on 16 vCPUs (AMD EPYC).", "r²SCAN+rVV10 relaxation of a slab in our DFT code, 3 runs (48 to 180 atoms): 69 to 876 s each on 16 vCPUs (Intel Xeon).", "r²SCAN+rVV10 single point of a slab in our DFT code, 2 runs (132 to 180 atoms): 202 to 305 s each on 60 vCPUs (Intel Xeon).", "r²SCAN+rVV10 single point of a slab in our DFT code (48 atoms): 67 s on 16 vCPUs (Intel Xeon)."]}